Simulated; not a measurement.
{"series": "Reactions of Ta(CH3O)5 in the gas: abstraction at C–H", "what_changes": "the other molecule", "about": "These values are gathered from the members' own records, and the series may have further members that aren't given here. A pair of members is compared in the methods that have both. The methods disagree on it if two put it in opposite orders, each by more than any stated margin, and it's otherwise too close to tell if one is within that margin. Signs are counted likewise. A percentage is null where the mean size is within the margin. Agreement between methods doesn't show that they're right.", "quantities": [{"quantity": "the reaction's enthalpy at 298 K, in kJ/mol", "methods_and_checks": ["Single points in def2-TZVPD in PySCF, on ωB97X-D3(BJ) structures (or in a few cases ωB97X-V's) that the learned potential OrbMol-v2 proposed, with harmonic thermal terms. Each is one reaction of free molecules in the gas, which was listed by rule, and the pair may react faster in another way. Against measurements on small molecules, ωB97M-V missed three of our five marks. Its reaction enthalpies are off by 7 kJ/mol on average (8%) in 27 cases with no transition metal, which passed, and by 20 (24%) in 14 with one, which missed. Its 16 rates of abstraction are off threefold on average, which passed. Its 12 other rates are off twentyfold, and their changes between like cases by 106%, which missed. The worst are its only two of transition metals: Ti(NMe2)4 with NH3 is ten million times too slow, for no known reason, and Fe(CO)4 with H2, which changes spin, 20,000 times too fast. Its 20 activation energies are off by 7 kJ/mol (42%), which missed. In that order CCSD(T), which lacks that Ti case, is off by 6%, 16%, elevenfold, eightfold and 21%. Four more cases have no calculated rate. Nearly all the rates are of silanes and germanes, and none is of Mo, W, Ru, Rh or Ir, nor of an exchange between centres, a silylation, an addition to an oxo or a transfer of O."], "members": [{"member": "Ta(CH3O)5 + CH3 → Ta(CH3O)4(HCHO) + CH4", "ωB97M-V": -48.0, "PW6B95-D3(BJ)": -54.8, "PBE0-D3(BJ)": -51.0, "r²SCAN-D4": -50.2}, {"member": "Ta(CH3O)5 + Cl → Ta(CH3O)4(HCHO) + HCl", "ωB97M-V": -40.5, "PW6B95-D3(BJ)": -44.3, "PBE0-D3(BJ)": -47.5, "r²SCAN-D4": -58.3}, {"member": "Ta(CH3O)5 + F → Ta(CH3O)4(HCHO) + HF", "note": "Its own record has doubts.", "ωB97M-V": -169.9, "PW6B95-D3(BJ)": -174.0, "PBE0-D3(BJ)": -173.5, "r²SCAN-D4": -185.5}, {"member": "Ta(CH3O)5 + H → Ta(CH3O)4(HCHO) + H2", "ωB97M-V": -40.4, "PW6B95-D3(BJ)": -46.5, "PBE0-D3(BJ)": -39.8, "r²SCAN-D4": -59.0}, {"member": "Ta(CH3O)5 + NH2 → Ta(CH3O)4(HCHO) + NH3", "note": "Its own record has doubts.", "ωB97M-V": -56.4, "PW6B95-D3(BJ)": -59.8, "PBE0-D3(BJ)": -59.5, "r²SCAN-D4": -60.3}, {"member": "Ta(CH3O)5 + O → Ta(CH3O)4(HCHO) + OH (O as a triplet)", "note": "Its own record has doubts.", "ωB97M-V": -39.0, "PW6B95-D3(BJ)": -41.6, "PBE0-D3(BJ)": -47.4, "r²SCAN-D4": -65.1}, {"member": "Ta(CH3O)5 + OH → Ta(CH3O)4(HCHO) + H2O", "ωB97M-V": -98.9, "PW6B95-D3(BJ)": -102.0, "PBE0-D3(BJ)": -102.7, "r²SCAN-D4": -108.6}], "agreement": {"margin": 4.0, "all methods": {"on_each_member's_sign": {"agree": 7, "disagree": 0}, "on_each_pair's_order": {"agree": 12, "disagree": 5, "too_close_to_tell": 4}}, "PW6B95-D3(BJ) against ωB97M-V": {"on_each_member's_sign": {"agree": 7, "disagree": 0}, "on_each_pair's_order": {"agree": 18, "disagree": 0, "too_close_to_tell": 3}, "mean_difference": -4.27, "mean_absolute_difference_as_percent_of_the_mean_size": 6.1, "mean_absolute_difference_in_changes_between_members_as_percent_of_their_mean_size": 3.7}, "PBE0-D3(BJ) against ωB97M-V": {"on_each_member's_sign": {"agree": 7, "disagree": 0}, "on_each_pair's_order": {"agree": 16, "disagree": 0, "too_close_to_tell": 5}, "mean_difference": -4.04, "mean_absolute_difference_as_percent_of_the_mean_size": 6.0, "mean_absolute_difference_in_changes_between_members_as_percent_of_their_mean_size": 6.8}, "r²SCAN-D4 against ωB97M-V": {"on_each_member's_sign": {"agree": 7, "disagree": 0}, "on_each_pair's_order": {"agree": 12, "disagree": 4, "too_close_to_tell": 5}, "mean_difference": -13.4, "mean_absolute_difference_as_percent_of_the_mean_size": 19.0, "mean_absolute_difference_in_changes_between_members_as_percent_of_their_mean_size": 20.8}}}, {"quantity": "the enthalpy of the fastest path's highest saddle over the free reactants at 298 K, in kJ/mol", "methods_and_checks": ["Single points in def2-TZVPD in PySCF, on ωB97X-D3(BJ) structures (or in a few cases ωB97X-V's) that the learned potential OrbMol-v2 proposed, with harmonic thermal terms. Each is one reaction of free molecules in the gas, which was listed by rule, and the pair may react faster in another way. Against measurements on small molecules, ωB97M-V missed three of our five marks. Its reaction enthalpies are off by 7 kJ/mol on average (8%) in 27 cases with no transition metal, which passed, and by 20 (24%) in 14 with one, which missed. Its 16 rates of abstraction are off threefold on average, which passed. Its 12 other rates are off twentyfold, and their changes between like cases by 106%, which missed. The worst are its only two of transition metals: Ti(NMe2)4 with NH3 is ten million times too slow, for no known reason, and Fe(CO)4 with H2, which changes spin, 20,000 times too fast. Its 20 activation energies are off by 7 kJ/mol (42%), which missed. In that order CCSD(T), which lacks that Ti case, is off by 6%, 16%, elevenfold, eightfold and 21%. Four more cases have no calculated rate. Nearly all the rates are of silanes and germanes, and none is of Mo, W, Ru, Rh or Ir, nor of an exchange between centres, a silylation, an addition to an oxo or a transfer of O."], "members": [{"member": "Ta(CH3O)5 + CH3 → Ta(CH3O)4(HCHO) + CH4", "ωB97M-V": 38.3, "PW6B95-D3(BJ)": 26.6, "PBE0-D3(BJ)": 23.3, "r²SCAN-D4": 22.6}, {"member": "Ta(CH3O)5 + F → Ta(CH3O)4(HCHO) + HF", "note": "Its own record has doubts.", "ωB97M-V": -193.8, "PW6B95-D3(BJ)": -197.7, "PBE0-D3(BJ)": -196.4, "r²SCAN-D4": -226.5}, {"member": "Ta(CH3O)5 + H → Ta(CH3O)4(HCHO) + H2", "ωB97M-V": 20.8, "PW6B95-D3(BJ)": 10.9, "PBE0-D3(BJ)": 6.8, "r²SCAN-D4": -9.6}, {"member": "Ta(CH3O)5 + NH2 → Ta(CH3O)4(HCHO) + NH3", "note": "Its own record has doubts.", "ωB97M-V": -28.7, "PW6B95-D3(BJ)": -36.2, "PBE0-D3(BJ)": -41.0, "r²SCAN-D4": -53.3}, {"member": "Ta(CH3O)5 + O → Ta(CH3O)4(HCHO) + OH (O as a triplet)", "note": "Its own record has doubts.", "ωB97M-V": -38.6, "PW6B95-D3(BJ)": -59.8, "PBE0-D3(BJ)": -62.0, "r²SCAN-D4": -111.2}], "agreement": {"margin": 4.0, "all methods": {"on_each_member's_sign": {"agree": 4, "disagree": 1}, "on_each_pair's_order": {"agree": 10, "disagree": 0}}, "PW6B95-D3(BJ) against ωB97M-V": {"on_each_member's_sign": {"agree": 5, "disagree": 0}, "on_each_pair's_order": {"agree": 10, "disagree": 0}, "mean_difference": -10.8, "mean_absolute_difference_as_percent_of_the_mean_size": 16.9, "mean_absolute_difference_in_changes_between_members_as_percent_of_their_mean_size": 7.4}, "PBE0-D3(BJ) against ωB97M-V": {"on_each_member's_sign": {"agree": 5, "disagree": 0}, "on_each_pair's_order": {"agree": 10, "disagree": 0}, "mean_difference": -13.5, "mean_absolute_difference_as_percent_of_the_mean_size": 21.0, "mean_absolute_difference_in_changes_between_members_as_percent_of_their_mean_size": 8.5}, "r²SCAN-D4 against ωB97M-V": {"on_each_member's_sign": {"agree": 4, "disagree": 1}, "on_each_pair's_order": {"agree": 10, "disagree": 0}, "mean_difference": -35.2, "mean_absolute_difference_as_percent_of_the_mean_size": 55.0, "mean_absolute_difference_in_changes_between_members_as_percent_of_their_mean_size": 23.3}}}]}